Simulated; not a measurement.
{"formula": "FrRb5F6", "space_group": "C2/m", "property": "orbital make-up of the electronic states", "method": {"name": "r²SCAN, with Löwdin's projections of the states", "program": "our DFT code", "known_error": "In our tests on 61 crystals, our DFT code and VASP agreed within 0.05 eV on a centre and 1 point on a share nine times in ten, but another choice of orbitals often changes a share by 10 to 60% of itself, and typically moves a centre by 0.1 eV, or by 0.3 for an early metal's d and 0.7 for a metal's p."}, "notes": ["Our DFT code projects the states on free atoms' orbitals, made orthogonal by Löwdin's method, and our own script averages over energy, so counts and shares are approximate.", "A shell's centre is the mean energy of the middle 80% of its filled states, over all its element's atoms, and its marks are the means around their 10% and 90% points. Its count includes its share of the bonds, so a formally empty shell has one too.", "What a shell has below the lowest energy that is counted, as in the 2s bands of N, O and F, is left out, so its count can be short.", "Energies are from the valence-band top, and states are counted down to −12 eV, or −17 for Rb 4p. A shell may have gaps between its marks, so its centre is a mean and needn't be a level. Weight in a distant band can pull a mark far out, and the centre too.", "The shares of the highest filled and the lowest empty state are means over any states that are degenerate with them. Those within 0.3 eV can differ, since a flatter band nearby can outweigh that state.", "These states are calculated without spin–orbit coupling, which would split Rb 4p.", "The remaining notes are on the crystal's structure and ground state.", "Nearly all the compounds of Fr from which the hull is built are copies of like elements' compounds, so a missing competing phase is likelier than usual.", "The gap of a halide in r²SCAN is typically 25 to 35% too narrow, by our tests.", "With spin–orbit coupling a gap in r²SCAN is usually too narrow, so it needn't be nearer the real one than the gap without."], "caution": "Some of these results are doubtful; see the notes after them.", "values": {"filled_shells": {"Rb 4p": {"electrons_per_atom": 6.0, "centre_eV": -7.63, "lower_mark_eV": -7.9, "upper_mark_eV": -7.4}, "F 2p": {"electrons_per_atom": 5.8, "centre_eV": -0.48, "lower_mark_eV": -0.8, "upper_mark_eV": -0.1}}, "shares_within_0.3_eV_of_the_valence_band_top_percent": {"F 2p": 92, "the rest": 8}, "shares_within_0.3_eV_of_the_conduction_band_bottom_percent": {"F 2p": 1, "the rest": 99}, "shares_of_the_highest_filled_state_percent": {"F 2p": 90, "the rest": 10}, "shares_of_the_lowest_empty_state_percent": {"the rest": 100}}, "structure": {"cell": {"a": 7.024, "b": 12.157, "c": 7.016, "beta": 109.51}, "sites": [["Fr", "2a", 0, 0, 0], ["Rb", "2d", 0, 0.5, 0.5], ["Rb", "4g", 0, 0.3331, 0], ["Rb", "4h", 0, 0.1653, 0.5], ["F", "4i", 0.2633, 0, 0.7422], ["F", "8j", 0.2392, 0.3252, 0.7426]], "relaxed_in": "r²SCAN", "starting_structure": "a guess, made by putting other elements into another crystal's structure, with its cell estimated from like compounds, by learned potentials and a fit to DFT's volumes"}, "ground_state": {"method": "r²SCAN", "program": "our DFT code", "energy_above_hull_meV_per_atom": 9, "magnetic_order": "none"}, "notes_on_the_results": {"notes": ["The highest energy at which Rb 4p holds most of the states is −7.33 eV, and the next band begins 2.95 eV above that.", "The rest of the states lies in shells that aren't named, such as most elements' outer s, or in no orbital, as between the atoms. At the conduction-band bottom it is so large that the named shells are a poor description. Most metals' empty p shells aren't projected on, so their neighbours' counts and shares take in part of that weight."]}, "run_times": {"this_property": ["Our DFT code, r²SCAN single point with density of states (12 atoms, 100 k-points, 900-point k-mesh for the density of states): 46 s on 16 vCPUs (Intel Xeon)."]}}